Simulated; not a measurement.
{"film": "amorphous In–Ga oxide (In:Ga = 1:5)", "defect": "an added H₂ molecule", "series": "H₂ molecules in amorphous In–Ga oxide (In:Ga = 1:5), from site to site", "method": "Plane-wave PAW DFT in our DFT code, at the one k-point (¼, ¼, ¼) and at the film's own fixed lattice. r²SCAN found the structures, with the middle of a smooth cutoff at 330 eV in the searches and then at 540 eV. HSE06, DD-PBE0 and HISS are single points at those structures, at 510 eV. DD-PBE0 has 1/ε∞ = 0.298 of exact exchange, by the film's calculated ε∞, and HISS is a double range-separated hybrid. An even number of electrons was relaxed without spin, and then tested for a lower magnetic state in r²SCAN, but in the hybrids only at saddles with a narrow gap. \"HSE06, relaxed\" is no single point, but has each structure converged again in HSE06. At each charge DFT relaxed starting structures about the site, and for a full shell that stayed there a learned potential proposed more. The lowest form at the site was taken, which needn't be the lowest in the cell. Where hops were searched, it then settled, step by step, into any lower minimum that it reaches with its electrons kept, either over less than 0.2 eV or, if that minimum is no hop away, by a way no higher than its lowest hop. Values are for the settled form unless they say otherwise. Only intact H₂ was searched, and a split pair may lie lower. Its turning is treated as a harmonic vibration, which is crude in a wide void. A hop moves an O or H by over 1.5 Å to another site, or changes what an H is bonded to. It keeps any trapped electrons at every minimum and saddle on its way, and in r²SCAN has a barrier back of at least 0.15 eV. Its barrier is r²SCAN's highest saddle over the start, with no zero-point energy or correction for images. Where it has several, those within 0.1 eV of that one were tested too, and some lower ones, as where its prefactor is large. Its rate adds the waiting time over any of them that lengthens the wait by a quarter or more in some method. An untested one may still be the slowest. A rate is along that one way, and counts no time in any minimum but the start. A hop's end may fall further. A single hop may be undone, so these aren't the activation energies of diffusion. Climbing-image nudged elastic bands (NEBs) ran towards the likeliest neighbouring minima. A saddle was sought at each hump, and any that converged was relaxed down both sides, until saddles, or NEBs with no hump, joined the two ends, or a few rounds had run. The lowest hops found are given, with each sort of end in turn. Rates are from harmonic transition-state theory with quantum modes and no thermal expansion, times Skodje and Truhlar's tunnelling factor for a parabolic barrier. A prefactor is one saddle's rate divided by exp(−barrier/kT), so it includes the zero-point energy, which the barrier leaves out. Every method's rate has r²SCAN's prefactor, in which any other mode within 15 cm⁻¹ of zero counts as 15. The modes are the whole cell's, at the lower cutoff. Structures and charges are r²SCAN's. In, Ga and Zn count as bonded to O within 2.65, 2.35 and 2.5 Å, and to H within 2.45, 2.2 and 2.25. A bond to O is broken or made if it passes that by 0.15 Å on both sides. Coordinates are in Å from the O, the vacant site, the H or the middle of two H.", "film's_making": "The film is modelled by 8 cubic, periodic and stoichiometric cells of 180 atoms, with no surface and no hydrogen of their own. A learned potential cooled each from a melt, at 10 K/ps from 1,900 to 700 K, at no pressure. r²SCAN relaxed the cells to zero pressure, though a cube keeps a shear stress of about 1 GPa, and aged them: it put a vacancy (neutral, and +2) or a proton at each O, or a hydride beside each metal atom, relaxed, undid that and relaxed again, and kept any form that was over 0.04 eV lower with no O–O or metal–metal bond. A wider search can still find lower ones. A sputtered or ALD film isn't made so, and its structure may differ.", "known_errors": "At 34 sites r²SCAN's search was repeated with twice the effort and another seed. Of their 50 lowest barriers, 37 stayed within 0.05 eV. The rest moved by a median of 24%, and three several-fold, mostly as the defect began in another form. At the full cutoff and with opposite finite differences, 12 hops' r²SCAN prefactors moved by 0.08 of a decade (root mean square; 20%), but the harmonic approximation itself wasn't tested. Converged again in cells eight times as large, in r²SCAN at the lower cutoff, 61 barriers moved by 0.10 eV (root mean square; 12% of their mean), and most where the defect rearranges the film widely. Nine more had saddles whose filled level lay over r²SCAN's conduction edge or within 0.3 eV of it, and at least four of those ionised. Even with their electrons kept at the defect, the nine fell by 25% on average (17% in HSE06 at those structures), and two by over 75%. At the same structures, 31 r²SCAN barriers differed in VASP by 0.05 eV (root mean square; 6%). Against the RPA at the same structures, 36 barriers of defects with H were on average 12% lower in r²SCAN, and 7 to 8% in HSE06 and DD-PBE0, while HISS's scattered by 12%. For 24 of bare vacancies, the root mean square difference was 5% in HSE06 and DD-PBE0, 10% in r²SCAN and 14% in HISS.", "lab_check": "We found no measured barrier or rate that is known to be this defect's, so these values are unchecked. Models of films' anneals and transistors' drift that were built on like calculations have missed their tests against measurements.", "cell": {"atoms": "In12 Ga60 O108", "side_Å": 13.13, "film's_density_g/cm³": 5.5}, "site": "cell 6, site 125, an O that was chosen beside its cell's widest void", "charges": [{"charge": "0", "start": {"hydrogen_is": "H₂", "hydrogen": [{"nearest_O_Å": 2.326, "other_H_Å": 0.744, "Bader_charge_e": -0.03}, {"nearest_O_Å": 2.345, "other_H_Å": 0.744, "Bader_charge_e": 0.02}]}, "search": "66 relaxations at neighbouring places, 62 NEBs and 60 saddles", "hops": [{"hop": "H₂ moves to another place", "saddles_on_the_way": 1, "H_moves_Å": [5.42, 5.98], "film's_change": {"furthest_move": "O by 0.16 Å"}, "saddle": {"its_unstable_mode_moves_most": "H", "hydrogen": [{"nearest_O_Å": 2.316, "its_metals": "Ga at 2.05 Å (4 O)", "other_H_Å": 0.749, "Bader_charge_e": -0.12}, {"nearest_O_Å": 2.003, "its_metals": "Ga at 2.20 Å (4 O)", "other_H_Å": 0.749, "Bader_charge_e": 0.1}], "atoms_within_3.5_Å_of_the_moving_H_xyz": "H 0.00 0.00 0.00; H 0.48 0.01 -0.58; Ga -1.59 -0.32 -1.24; O -2.04 -1.00 0.43; O 0.50 -0.17 2.26; Ga -1.23 -0.65 2.02; Ga 1.95 0.54 1.41; O -1.48 1.56 -1.20; O 2.45 0.12 -0.28; O -0.41 -1.09 -2.47; O 1.01 1.40 -2.57; Ga 2.73 1.18 -1.82", "imaginary_wavenumber_cm⁻¹": 144}, "end": {"hydrogen_is": "H₂", "hydrogen": [{"nearest_O_Å": 2.29, "other_H_Å": 0.746, "Bader_charge_e": -0.02}, {"nearest_O_Å": 2.053, "other_H_Å": 0.746, "Bader_charge_e": 0.0}]}, "end_over_the_start_eV": {"r²SCAN": 0.23, "HSE06": 0.23, "DD-PBE0": 0.22, "HISS": 0.22, "HSE06, relaxed": 0.23}, "barrier_eV": {"r²SCAN": 0.66, "HSE06": 0.65, "DD-PBE0": 0.64, "HISS": 0.63, "HSE06, relaxed": 0.65}, "barrier's_range_across_methods": {"eV": 0.03, "percent_of_their_mean": 4}, "zero-point_change_eV": 0.06, "rates": {"100 °C": {"prefactor_THz": 0.24, "log10_of_the_rate_per_second": {"r²SCAN": 2.5, "HSE06": 2.6, "DD-PBE0": 2.7, "HISS": 2.9, "HSE06, relaxed": 2.6}, "range_in_decades": 0.4, "H's_rate_over_D's": 1.0}, "250 °C": {"prefactor_THz": 0.32, "log10_of_the_rate_per_second": {"r²SCAN": 5.2, "HSE06": 5.2, "DD-PBE0": 5.3, "HISS": 5.4, "HSE06, relaxed": 5.2}, "range_in_decades": 0.3, "H's_rate_over_D's": 1.1}, "400 °C": {"prefactor_THz": 0.36, "log10_of_the_rate_per_second": {"r²SCAN": 6.6, "HSE06": 6.7, "DD-PBE0": 6.8, "HISS": 6.8, "HSE06, relaxed": 6.7}, "range_in_decades": 0.2, "H's_rate_over_D's": 1.2}}}, {"hop": "from H₂ to one H on metal and a hydroxyl", "saddles_on_the_way": 1, "H_moves_Å": [3.71, 3.47], "film's_change": {"furthest_move": "O by 0.82 Å", "move_over_0.5_Å": "3 O", "bonds_broken": "1 In–O and 1 Ga–O", "bonds_made": "2 In–O"}, "saddle": {"its_unstable_mode_moves_most": "H", "hydrogen": [{"nearest_O_Å": 2.234, "its_metals": "Ga at 1.87 Å (4 O)", "other_H_Å": 0.888, "Bader_charge_e": -0.37}, {"nearest_O_Å": 1.351, "next_O_Å": 2.54, "between_those_O_Å": 2.84, "nearest_O's_metals": "Ga at 1.81 Å (4 O), Ga at 1.83 Å (4 O)", "other_H_Å": 0.888, "Bader_charge_e": 0.36}], "atoms_within_3.5_Å_of_the_moving_H_xyz": "H 0.00 0.00 0.00; H -0.26 -0.32 -0.78; O 0.23 0.51 1.23; Ga -1.53 0.45 1.68; Ga -1.71 0.61 -1.51; Ga 1.68 1.59 0.93; O 2.11 1.18 -0.78; O -2.54 0.23 0.17; O -0.71 -0.06 -3.00; In 2.71 -0.82 -1.41; O 1.16 -2.24 -1.92; O -1.62 2.53 -1.49; Ga -0.37 -1.84 -2.86; O 2.59 -2.27 0.23", "imaginary_wavenumber_cm⁻¹": 512}, "end": {"hydrogen_is": "one H on metal and a hydroxyl", "hydrogen": [{"nearest_O_Å": 2.367, "its_metals": "Ga at 1.61 Å (4 O)", "other_H_Å": 1.478, "Bader_charge_e": -0.46}, {"nearest_O_Å": 0.987, "next_O_Å": 2.46, "between_those_O_Å": 2.77, "nearest_O's_metals": "Ga at 1.89 Å (4 O), Ga at 1.92 Å (4 O)", "other_H_Å": 1.478, "Bader_charge_e": 0.58}]}, "end_over_the_start_eV": {"r²SCAN": 0.44, "HSE06": 0.39, "DD-PBE0": 0.39, "HISS": 0.45, "HSE06, relaxed": 0.39}, "barrier_eV": {"r²SCAN": 0.78, "HSE06": 0.78, "DD-PBE0": 0.8, "HISS": 0.85, "HSE06, relaxed": 0.78}, "barrier's_range_across_methods": {"eV": 0.07, "percent_of_their_mean": 9}, "zero-point_change_eV": 0.01, "rates": {"100 °C": {"prefactor_THz": 2.2, "log10_of_the_rate_per_second": {"r²SCAN": 1.8, "HSE06": 1.8, "DD-PBE0": 1.6, "HISS": 0.8, "HSE06, relaxed": 1.8}, "range_in_decades": 1.0, "H's_rate_over_D's": 1.6}, "250 °C": {"prefactor_THz": 1.6, "log10_of_the_rate_per_second": {"r²SCAN": 4.7, "HSE06": 4.7, "DD-PBE0": 4.5, "HISS": 4.0, "HSE06, relaxed": 4.7}, "range_in_decades": 0.7, "H's_rate_over_D's": 1.7}, "400 °C": {"prefactor_THz": 1.3, "log10_of_the_rate_per_second": {"r²SCAN": 6.3, "HSE06": 6.2, "DD-PBE0": 6.1, "HISS": 5.7, "HSE06, relaxed": 6.2}, "range_in_decades": 0.5, "H's_rate_over_D's": 1.6}}}, {"hop": "from H₂ to one H on metal and a hydroxyl", "saddles_on_the_way": 1, "H_moves_Å": [0.88, 1.44], "film's_change": {"furthest_move": "Ga by 1.18 Å", "move_over_0.5_Å": "1 Ga and 1 In", "bonds_broken": "1 In–O and 1 Ga–O", "bonds_made": "1 In–O"}, "saddle": {"its_unstable_mode_moves_most": "H", "hydrogen": [{"nearest_O_Å": 2.261, "its_metals": "Ga at 1.86 Å (4 O)", "other_H_Å": 1.055, "Bader_charge_e": -0.43}, {"nearest_O_Å": 1.216, "next_O_Å": 2.61, "between_those_O_Å": 2.95, "nearest_O's_metals": "Ga at 1.83 Å (4 O), Ga at 1.90 Å (4 O)", "other_H_Å": 1.055, "Bader_charge_e": 0.45}], "atoms_within_3.5_Å_of_the_moving_H_xyz": "H 0.00 0.00 0.00; H -0.61 0.84 0.19; O 0.53 -1.04 -0.34; Ga -0.72 -1.70 -1.51; O 2.19 1.39 -0.25; O 0.76 0.25 2.49; O -2.23 -1.35 -0.52; Ga -2.06 1.78 0.86; Ga 2.34 0.78 1.54; Ga 2.18 -1.93 -0.11; Ga -2.30 -1.47 1.32; O -2.43 0.32 1.92; O 2.57 -1.13 1.50; O -0.75 -2.25 2.16; O -0.72 -0.78 -3.11; Ga 1.02 -1.63 2.69; Ga 2.81 0.64 -1.80", "imaginary_wavenumber_cm⁻¹": 1038}, "end": {"hydrogen_is": "one H on metal and a hydroxyl", "hydrogen": [{"nearest_O_Å": 2.482, "its_metals": "Ga at 1.55 Å (3 O)", "other_H_Å": 1.628, "Bader_charge_e": -0.41}, {"nearest_O_Å": 0.977, "next_O_Å": 2.43, "between_those_O_Å": 3.13, "nearest_O's_metals": "Ga at 1.90 Å (4 O), Ga at 1.91 Å (5 O)", "other_H_Å": 1.628, "Bader_charge_e": 0.6}]}, "end_over_the_start_eV": {"r²SCAN": 0.23, "HSE06": 0.17, "DD-PBE0": 0.16, "HISS": 0.15, "HSE06, relaxed": 0.16}, "barrier_eV": {"r²SCAN": 0.96, "HSE06": 1.01, "DD-PBE0": 1.05, "HISS": 1.15, "HSE06, relaxed": 1.0}, "barrier's_range_across_methods": {"eV": 0.18, "percent_of_their_mean": 18}, "zero-point_change_eV": -0.05, "rates": {"100 °C": {"prefactor_THz": 29.0, "log10_of_the_rate_per_second": {"r²SCAN": 0.5, "HSE06": -0.2, "DD-PBE0": -0.7, "HISS": -2.0, "HSE06, relaxed": -0.1}, "range_in_decades": 2.5, "H's_rate_over_D's": 3.9}, "250 °C": {"prefactor_THz": 9.5, "log10_of_the_rate_per_second": {"r²SCAN": 3.7, "HSE06": 3.2, "DD-PBE0": 2.9, "HISS": 1.9, "HSE06, relaxed": 3.3}, "range_in_decades": 1.8, "H's_rate_over_D's": 2.9}, "400 °C": {"prefactor_THz": 5.1, "log10_of_the_rate_per_second": {"r²SCAN": 5.5, "HSE06": 5.2, "DD-PBE0": 4.8, "HISS": 4.1, "HSE06, relaxed": 5.2}, "range_in_decades": 1.4, "H's_rate_over_D's": 2.4}}}], "notes": ["It also shifts to and from a neighbouring place, over less than 0.2 eV and with too low a barrier back to count as a hop."]}], "note_on_the_runs": "A run of rough relaxations has up to four, with the time of all and the steps of the longest.", "run_times": ["rough r²SCAN relaxations of a search, in our DFT code, 18 runs (182 atoms): 144 to 3,399 s each on 4 vCPUs (AMD EPYC, Intel Xeon).", "rough r²SCAN bands, with their saddles and descents, in our DFT code, 31 runs (182 atoms): 177 to 5,220 s each on 4 vCPUs (AMD EPYC, Intel Xeon).", "rough r²SCAN bands, with their saddles and descents, in our DFT code, 26 runs (182 atoms): 188 to 3,307 s each on 8 vCPUs (AMD EPYC, AMD EPYC 9755, Intel Xeon).", "rough r²SCAN bands, with their saddles and descents, in our DFT code, 5 runs (182 atoms): 20 to 139 s each on one H100.", "r²SCAN saddle search and single point, in our DFT code, 3 runs (182 atoms): 14 to 16 s each on one H100.", "single points in HSE06, DD-PBE0, HISS, with the search for lower states, in our DFT code, 6 runs (182 atoms): 40 to 75 s each on one H100.", "HSE06 saddle search and single point, in our DFT code, 3 runs (182 atoms): 30 to 38 s each on one H100.", "r²SCAN relaxation and single point, in our DFT code, 3 runs (182 atoms): 13 to 14 s each on one H100.", "HSE06 relaxation and single point, in our DFT code, 3 runs (182 atoms): 25 to 42 s each on one H100.", "the whole cell's rough r²SCAN force constants, by finite differences, in our DFT code, 4 runs (182 atoms): 193 to 208 s each on one H100."]}